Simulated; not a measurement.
{"subject": "Segregation of Sb to the (10-11)[1-210] symmetric tilt boundary of Ru (hcp)", "series": ["Guests at the (10-11)[1-210] symmetric tilt boundary of Ru (hcp), in which the guest changes", "Sb at the grain boundaries of Ru (hcp), in which the boundary changes", "Sb at the (10-11)[1-210] symmetric tilt boundary of hcp metals, in which the host changes"], "method": "Plane-wave PAW r²SCAN, at a cutoff of 450 eV, with no spin–orbit coupling, zero-point energy or entropy. The periodic cell has 140 sites and one guest for every 0.66 nm² of the boundary, 8.3 Å from its images. Its size is fixed, and its second boundary, whose atoms are held, is 14.4 Å away. The learned potential PET-MAD proposed forms at the boundary from 19 starts. r²SCAN relaxed 4 of those forms, mostly the likeliest to be lowest. The perfect crystal, in a cell of 96 sites, was searched likewise. The starts had the guest both on sites and in holes, and an atom that it replaces goes to the perfect crystal. A guest beside a vacancy wasn't tried, and a large one may lie lower there. Relaxations ran to 0.015 eV/Å, looser than the program's default, on 6 k-points with a Gaussian smearing of 0.25 eV. Each energy is a single point on 29 k-points, at a smearing of 0.15 eV, with a search for lower electronic states, extrapolated to no smearing. In those the program solves a few k-points and interpolates to the rest, which isn't its default, and the search's trials take a coarser mesh. The other cells' meshes are about as dense. The other methods are such single points on r²SCAN's lowest structures, scaled to their own volume of Ru: PBEsol (360 eV, lengths × 0.9954) and RPBE (360 eV, lengths × 1.0116). Neighbours are an element's atoms up to 1.25 times as far as its nearest. A segregation energy is a form's energy less that of the guest's lowest form in the perfect crystal, so a negative one means that the boundary binds it. Whether the guest would dissolve or precipitate isn't tested.", "known_errors": "In our tests on 14 cases in metals, twice the area moved the lowest segregation energy by 0.04 eV on average (6% of the mean size, and at most 0.20 eV), and the change in the work of separation by 0.05 eV on average (5% of the mean size, and at most 0.39 eV). Harder searches on other potentials found a form over 0.05 eV lower, in the bulk or at the boundary, in none of 40 random cases, and on the faces in 1 of 40.", "lab_check": "This sort missed its lab check, of segregation energies in metals. Differences between guests' enthalpies in one metal were off by 0.43 eV, or 139% of their measured size. The median of three of our higher-energy boundaries stood for a polycrystal. Ours is the lowest site's energy at 0 K, while a measurement is made hot, and averages over many sites.", "clean_boundary": {"method": "r²SCAN", "crystal": "hcp", "disorientation_deg": 57.59, "energy_J_m2": 0.591, "excess_volume_A": 0.06, "work_of_separation_J_m2": 5.73, "roomiest_hole_radius_A": 1.89, "roomiest_hole_radius_in_the_bulk_A": 1.89, "repeat_in_coincidence_cells": 1, "found_by": "A search of 1,969 trials on interatomic potentials, ranked by the learned PET-MAD, varied the grains' slide, the boundary's number of atoms and its repeat, at the crystal's composition. r²SCAN relaxed the lowest candidates, and this is the lowest of those that ended soundly, or the simplest that ties with it."}, "in_the_perfect_crystal": [{"form": "in place of Ru", "r²SCAN": {"site_without_the_guest": {"neighbours": "12 Ru at a mean 2.67 Å", "Voronoi_volume_A3": 13.5}, "guest_to_neighbours_A": {"Ru": [2.71, 2.71, 2.71, 2.71, 2.71, 2.71, 2.76, 2.76, 2.76, 2.76, 2.76, 2.77]}, "guest_Voronoi_volume_A3": 14.5, "largest_move_of_the_host_A": 0.07, "guest_Bader_charge_e": 0.44}}], "at_the_boundary": [{"form": "in place of Ru, on the plane (the tightest site)", "such_places_per_nm2": 7.6, "r²SCAN": {"site_without_the_guest": {"neighbours": "11 Ru at a mean 2.61 Å", "Voronoi_volume_A3": 13.0}, "guest_to_neighbours_A": {"Ru": [2.61, 2.61, 2.68, 2.68, 2.68, 2.68, 2.68, 2.7, 2.7, 2.75, 2.75]}, "guest_Voronoi_volume_A3": 14.0, "largest_move_of_the_host_A": 0.11, "guest_Bader_charge_e": 0.41, "segregation_energy_eV": -0.31}}, {"form": "in place of Ru, 2.3 Å from the plane", "such_places_per_nm2": 15.21, "r²SCAN": {"site_without_the_guest": {"neighbours": "12 Ru at a mean 2.69 Å", "Voronoi_volume_A3": 13.7}, "guest_to_neighbours_A": {"Ru": [2.57, 2.66, 2.69, 2.7, 2.76, 2.76, 2.76, 2.76, 2.79, 2.79, 2.98, 2.98]}, "guest_Voronoi_volume_A3": 14.9, "largest_move_of_the_host_A": 0.12, "guest_Bader_charge_e": 0.42, "segregation_energy_eV": -0.19}}, {"form": "in place of Ru, on the plane (the roomiest site)", "such_places_per_nm2": 7.6, "r²SCAN": {"site_without_the_guest": {"neighbours": "13 Ru at a mean 2.75 Å", "Voronoi_volume_A3": 14.1}, "guest_to_neighbours_A": {"Ru": [2.66, 2.66, 2.67, 2.77, 2.78, 2.8, 2.8, 2.8, 2.8, 2.95, 2.95, 2.95, 2.95]}, "guest_Voronoi_volume_A3": 15.2, "largest_move_of_the_host_A": 0.08, "guest_Bader_charge_e": 0.41, "segregation_energy_eV": -0.12}}, {"form": "in place of Ru, 1.9 Å from the plane", "such_places_per_nm2": 15.21, "r²SCAN": {"site_without_the_guest": {"neighbours": "12 Ru at a mean 2.68 Å", "Voronoi_volume_A3": 13.6}, "guest_to_neighbours_A": {"Ru": [2.63, 2.68, 2.68, 2.74, 2.74, 2.75, 2.76, 2.77, 2.8, 2.8, 2.81, 2.81]}, "guest_Voronoi_volume_A3": 14.6, "largest_move_of_the_host_A": 0.13, "guest_Bader_charge_e": 0.41, "segregation_energy_eV": -0.05}}], "lowest_form": {"segregation_energy_eV": {"r²SCAN": -0.31, "PBEsol": -0.33, "RPBE": -0.29}, "agreement": "The methods agree on the sign. In r²SCAN, PBEsol and RPBE the boundary binds the guest. They span 0.04 eV, or 12% of the largest."}, "cohesion": {"method": "The cell is parted at the weakest cut that was found for the clean boundary (others may be as weak) by 13 Å of vacuum, with a dipole correction, and relaxed. The change in the work of separation is the guest's energy on the faces less that in its lowest form at the boundary (Rice and Wang's measure), so a positive one strengthens it and a negative one embrittles it. This is ideal brittle parting, with no plasticity, and it matters only as far as the guest gathers there. r²SCAN relaxed 3 of the potential's forms on the faces.", "lab_check": "This sort passed its lab check, of the sign of a guest's effect on cohesion in metals. Most of those measurements are loose, and the size of the change is unchecked.", "with_the_guest_in_its_lowest_form_on_or_just_under_either_face": {"form": "added, 1.7 Å beyond the outermost plane of a face", "r²SCAN": {"guest_to_neighbours_A": {"Ru": [2.68, 2.68, 2.69, 2.69]}, "largest_move_of_the_host_A": 0.09, "guest_Bader_charge_e": 0.14, "change_in_work_function_eV": -0.09, "segregation_energy_eV": -3.35}, "change_in_work_of_separation_eV_per_guest": {"r²SCAN": -3.03, "PBEsol": -2.95, "RPBE": -2.83}, "at_this_coverage": {"r²SCAN": {"J_m2": -0.74, "percent_of_the_clean_work": -12.9}}, "agreement": "The methods agree on the sign. In r²SCAN, PBEsol and RPBE it lowers the work of separation of the boundary. They span 0.20 eV, or 7% of the largest."}, "with_the_guest_left_where_that_cut_finds_it": {"form": "in place of Ru, 0.4 Å beyond the outermost plane of a face", "r²SCAN": {"site_without_the_guest": {"neighbours": "8 Ru at a mean 2.63 Å"}, "guest_off_that_site_A": 0.45, "guest_to_neighbours_A": {"Ru": [2.71, 2.78, 2.78, 2.8, 2.8, 2.95, 2.95, 3.0]}, "largest_move_of_the_host_A": 0.08, "guest_Bader_charge_e": 0.11, "change_in_work_function_eV": -0.12, "segregation_energy_eV": -3.0}, "change_in_work_of_separation_eV_per_guest": {"r²SCAN": -2.69, "PBEsol": -2.69, "RPBE": -2.48}, "at_this_coverage": {"r²SCAN": {"J_m2": -0.66, "percent_of_the_clean_work": -11.4}}, "agreement": "The methods agree on the sign. In r²SCAN, PBEsol and RPBE it lowers the work of this parting, which isn't the easiest. They span 0.21 eV, or 8% of the largest."}}, "structure": {"about": "The lowest form at the boundary, relaxed in r²SCAN, in Å, from the guest outwards. The boundary is normal to z.", "cell": [[6.76, -4.863, 0.0], [6.76, 4.863, 0.0], [0.0, 0.0, 28.861]], "atoms": "Sb 0.00 0.00 0.00; Ru 0.00 1.17 2.33; Ru 0.00 1.17 -2.33; Ru 1.41 -1.18 1.95; Ru 0.00 -2.68 0.00; Ru -1.41 -1.18 1.95; Ru 1.41 -1.18 -1.95; Ru -1.41 -1.18 -1.95; Ru -1.36 2.33 0.00; Ru 1.36 2.33 0.00; Ru -2.75 0.04 0.00; Ru 2.75 0.04 0.00; Ru -2.71 1.13 2.29; Ru -2.71 1.13 -2.30; Ru 2.71 1.13 2.29; Ru 2.71 1.13 -2.30; Ru -2.70 -2.57 0.00; Ru 2.70 -2.57 0.00; Ru 0.00 3.71 1.88; Ru 0.00 3.71 -1.88; Ru -1.35 0.01 4.31; Ru 1.36 0.01 4.31; Ru -1.35 0.01 -4.31; Ru 1.36 0.01 -4.31; Ru 0.00 -2.24 3.97; Ru 0.00 -2.24 -3.97; Ru -1.35 -3.74 2.28; Ru -1.35 -3.74 -2.28; Ru 1.36 -3.74 2.28; Ru 1.36 -3.74 -2.28; Ru -4.06 -1.15 -1.91; Ru -4.06 -1.15 1.91; Ru 4.06 -1.15 1.91; Ru 4.06 -1.15 -1.91; Ru -1.36 2.63 4.00; Ru -1.36 2.63 -4.00; Ru 1.36 2.64 4.00; Ru 1.36 2.63 -4.00; Ru -2.69 -2.24 3.98; Ru -2.69 -2.24 -3.98; Ru 2.70 -2.24 3.98; Ru 2.70 -2.24 -3.98; Ru -5.38 0.03 0.00; Ru 5.38 0.03 0.00; Ru -4.05 0.01 4.31; Ru -4.05 0.01 -4.32; Ru 4.06 0.01 4.31; Ru 4.06 0.01 -4.32; Ru 0.00 1.50 6.03; Ru 0.00 1.50 -6.03; Ru 0.00 -1.12 6.37; Ru 0.00 -1.12 -6.37; Ru 0.00 -4.85 4.31; Ru 0.00 -4.85 -4.31; Ru -2.70 1.50 6.03; Ru -2.70 1.50 -6.03; Ru 2.71 1.50 6.03; Ru 2.70 1.50 -6.03; Ru -2.70 -1.13 6.37; Ru -2.70 -1.12 -6.37; Ru 2.71 -1.13 6.37; Ru 2.71 -1.12 -6.38; Ru -1.35 -3.37 6.03; Ru -1.35 -3.37 -6.03; Ru 1.35 -3.37 6.03; Ru 1.35 -3.37 -6.03; Ru -1.35 3.74 6.38; Ru -1.35 3.74 -6.38; Ru 1.35 3.74 6.38; Ru 1.35 3.74 -6.38; Ru -1.35 0.37 8.08; Ru 1.35 0.37 8.08; Ru -1.35 0.37 -8.08; Ru 1.35 0.37 -8.08; Ru 0.00 2.61 -8.42; Ru 0.00 2.61 8.42; Ru -1.35 -2.25 8.42; Ru -1.35 -2.25 -8.42; Ru 1.35 -2.25 8.42; Ru 1.35 -2.25 -8.42; Ru -4.05 0.37 8.07; Ru -4.05 0.37 -8.08; Ru 4.06 0.37 8.07; Ru 4.06 0.37 -8.08; Ru -2.70 2.61 8.42; Ru -2.70 2.61 -8.42; Ru 2.71 2.61 8.42; Ru 2.71 2.61 -8.42; Ru 0.00 -4.49 8.08; Ru 0.00 -4.49 -8.08; Ru 0.00 -0.76 10.14; Ru 0.00 -0.76 -10.14; Ru -2.70 -0.76 10.14; Ru -2.70 -0.76 -10.14; Ru 2.71 -0.76 10.14; Ru 2.71 -0.76 -10.14; Ru -1.35 1.48 10.46; Ru 1.36 1.48 10.46; Ru -1.35 1.48 -10.46; Ru 1.36 1.48 -10.46; Ru 0.00 -3.38 10.46; Ru 0.00 -3.38 -10.46; Ru -4.05 1.48 10.46; Ru -4.05 1.48 -10.46; Ru 4.06 1.48 10.46; Ru 4.06 1.48 -10.46; Ru -5.41 -0.76 10.14; Ru -5.41 -0.76 -10.14; Ru 5.41 -0.76 10.14; Ru 5.41 -0.76 -10.14; Ru -1.35 -1.89 12.16; Ru -1.35 -1.89 -12.16; Ru 1.36 -1.89 12.16; Ru 1.35 -1.89 -12.16; Ru 0.00 2.97 12.16; Ru 0.00 2.97 -12.16; Ru 0.00 0.40 12.55; Ru 0.00 0.40 -12.55; Ru -2.70 0.40 12.55; Ru -2.70 0.40 -12.55; Ru 2.71 0.40 12.55; Ru 2.71 0.40 -12.55; Ru -4.05 -1.89 12.16; Ru -4.05 -1.89 -12.16; Ru 4.06 -1.89 12.16; Ru 4.06 -1.89 -12.16; Ru -5.40 0.40 12.55; Ru -5.40 0.40 -12.55; Ru 5.41 0.40 12.55; Ru 5.41 0.40 -12.55; Ru -1.35 -0.80 14.43; Ru 1.36 -0.80 14.43; Ru -1.35 1.82 14.43; Ru 1.36 1.82 14.43; Ru 0.00 -3.04 14.43; Ru 0.00 4.06 14.43; Ru -4.05 -0.80 14.43; Ru 4.06 -0.80 14.43; Ru -4.05 1.82 14.43; Ru 4.06 1.82 14.43"}, "run_times": ["relaxations with the learned potential PET-MAD, which propose the guest's sites, 3 runs (96 to 140 atoms): 182 to 432 s each on 16 vCPUs (AMD EPYC).", "r²SCAN relaxation, 10 runs (96 to 140 atoms): 79 to 1,647 s each on 8 vCPUs (AMD EPYC, Intel Xeon).", "r²SCAN single point, with a search for lower electronic states, in the DFT code, 2 runs (96 atoms): 659 to 747 s each on 8 vCPUs (AMD EPYC).", "PBEsol stresses of the perfect crystal, for its lattice, in the DFT code (2 atoms): 13 s on 16 vCPUs (AMD EPYC).", "PBEsol single point, with a search for lower electronic states, in the DFT code, 2 runs (96 atoms): 295 to 352 s each on 8 vCPUs (AMD EPYC).", "RPBE stresses of the perfect crystal, for its lattice, in the DFT code (2 atoms): 13 s on 16 vCPUs (AMD EPYC).", "RPBE single point, with a search for lower electronic states, in the DFT code, 2 runs (96 atoms): 255 to 373 s each on 8 vCPUs (AMD EPYC).", "r²SCAN single point, with a search for lower electronic states, in the DFT code (140 atoms): 46 s on one H100.", "r²SCAN single point, with a search for lower electronic states, in the DFT code, 6 runs (140 to 141 atoms): 1,000 to 1,855 s each on 16 vCPUs (AMD EPYC, Intel Xeon).", "PBEsol single point, with a search for lower electronic states, in the DFT code, 3 runs (140 to 141 atoms): 914 to 3,701 s each on 16 vCPUs (Intel Xeon, Intel Xeon Platinum 8488C).", "PBEsol single point, with a search for lower electronic states, in the DFT code, 2 runs (140 atoms): 20 to 44 s each on one H200.", "RPBE single point, with a search for lower electronic states, in the DFT code, 3 runs (140 to 141 atoms): 469 to 1,032 s each on 16 vCPUs (AMD EPYC, Intel Xeon).", "RPBE single point, with a search for lower electronic states, in the DFT code, 2 runs (140 atoms): 31 to 36 s each on one H200.", "r²SCAN relaxation (140 atoms): 17 s on one H100.", "r²SCAN relaxation, 4 runs (140 to 141 atoms): 332 to 1,441 s each on 16 vCPUs (AMD EPYC, Intel Xeon).", "r²SCAN single point, with a search for lower electronic states, in the DFT code (140 atoms): 73 s on one H200."]}